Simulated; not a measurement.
{"material": "amorphous Si₇₄Y₂₁Ti₅ oxide", "family": "silicate, aluminate and oxynitride glasses", "design": {"Al": 0, "Mg": 0, "Sr": 0, "La": 0, "Y": 21, "Sc": 0, "Ta": 0, "Ti": 5, "nitrogen": 0}, "nominal_atomic_percent": {"Si": 25.56, "Y": 7.25, "Ti": 1.73, "O": 65.46}, "method": "One small cell of this glass, which a learned potential quenched from the melt. r²SCAN in the DFT code relaxed the atoms without spin, in a cell whose volume the potential had set, and HSE06 was run on the result. A gap lies between a cell's highest filled and lowest empty levels at Γ, so tail and defect states count. The formation energy is from the elements' crystals and O₂ and N₂ molecules, with no correction. The quench is many orders of magnitude faster than any real melt's, and the glass has no hydrogen or pores, so a deposited film may be denser or lighter. This composition may crystallise or unmix when it is really melted.", "check_against_measurements": "None of these values has been checked against measurements.", "atoms_in_the_cell": {"O": 53, "Si": 21, "Ti": 1, "Y": 6}, "shows_crystalline_order": false, "formation_energy_ev_per_atom": -3.098, "r2scan_gap_ev": 3.915, "hse06_gap_ev": 5.302, "relaxation": {"converged": true, "steps": 8, "energy_change_ev": -0.161, "largest_force_left_ev_per_angstrom": 0.049}, "structure_from_the_learned_potential": {"cubic_cell_side_angstrom": 10.59, "positions_angstrom": {"O": [[3.718, 0.906, 3.179], [4.231, 9.439, 8.988], [7.388, 1.779, 10.537], [3.354, 3.142, 8.837], [9.097, 8.873, 0.468], [7.627, 6.574, 0.522], [8.87, 3.888, 4.038], [3.423, 8.546, 0.84], [1.512, 9.042, 6.533], [1.642, 1.531, 4.833], [1.545, 7.455, 8.751], [3.347, 5.726, 5.542], [5.914, 8.517, 10.564], [9.588, 6.574, 4.453], [8.772, 0.169, 2.259], [8.095, 4.461, 6.399], [4.281, 8.104, 6.51], [8.38, 3.493, 8.808], [5.523, 2.367, 1.837], [9.891, 8.432, 7.628], [1.814, 2.568, 2.356], [4.734, 0.216, 0.758], [7.402, 4.074, 1.247], [5.055, 0.709, 6.386], [9.453, 1.047, 9.062], [1.198, 4.151, 5.224], [3.826, 5.943, 8.709], [1.071, 2.225, 9.793], [10.126, 5.204, 2.145], [7.225, 8.591, 2.061], [1.407, 2.468, 7.257], [7.394, 7.611, 6.82], [6.448, 5.424, 8.306], [3.48, 3.295, 4.319], [0.178, 9.059, 2.651], [0.248, 0.218, 0.619], [1.075, 10.192, 8.782], [7.11, 1.333, 7.922], [5.451, 3.24, 7.133], [8.996, 6.038, 8.267], [9.838, 2.399, 5.854], [8.048, 9.353, 4.402], [1.364, 4.758, 8.87], [2.342, 5.327, 3.083], [2.646, 7.889, 4.242], [7.204, 2.196, 5.451], [5.126, 7.177, 4.176], [5.555, 3.568, 10.06], [2.339, 5.956, 0.34], [7.633, 5.86, 3.048], [7.708, 8.188, 9.201], [6.184, 0.157, 3.049], [5.339, 5.755, 1.625]], "Si": [[0.841, 2.636, 5.749], [0.311, 0.753, 9.709], [2.614, 4.661, 4.536], [9.194, 5.357, 3.417], [8.474, 3.199, 5.429], [2.652, 2.045, 3.602], [7.571, 9.923, 2.972], [4.507, 9.379, 0.03], [6.455, 2.926, 0.646], [5.024, 0.881, 2.212], [8.557, 7.587, 7.975], [3.845, 7.271, 5.168], [1.776, 3.179, 8.655], [7.567, 8.202, 0.392], [6.155, 1.83, 6.675], [6.915, 5.586, 1.567], [9.918, 9.82, 1.526], [0.851, 8.741, 7.994], [2.283, 6.091, 9.316], [7.949, 4.825, 7.98], [8.079, 1.897, 9.075]], "Ti": [[4.85, 4.202, 8.553]], "Y": [[0.507, 8.267, 4.54], [1.237, 4.32, 1.356], [5.571, 7.565, 8.346], [3.653, 6.914, 2.149], [3.464, 10.126, 7.076], [7.266, 7.415, 4.643]]}}, "structure_relaxed_by_dft": {"cubic_cell_side_angstrom": 10.59, "positions_angstrom": {"O": [[3.699, 0.929, 3.137], [4.269, 9.473, 8.981], [7.394, 1.757, 10.543], [3.356, 3.093, 8.619], [9.09, 8.968, 0.444], [7.69, 6.604, 0.506], [8.836, 3.931, 4.016], [3.442, 8.61, 0.825], [1.534, 9.062, 6.59], [1.662, 1.54, 4.835], [1.581, 7.416, 8.744], [3.324, 5.722, 5.541], [5.934, 8.523, 10.555], [9.516, 6.614, 4.462], [8.742, 0.198, 2.298], [8.113, 4.411, 6.424], [4.302, 8.064, 6.52], [8.375, 3.471, 8.835], [5.579, 2.379, 1.882], [9.913, 8.358, 7.608], [1.768, 2.614, 2.38], [4.806, 0.245, 0.746], [7.382, 4.117, 1.158], [5.085, 0.719, 6.355], [9.476, 1.043, 9.1], [1.189, 4.148, 5.183], [3.841, 5.899, 8.744], [1.159, 2.15, 9.779], [10.101, 5.28, 2.161], [7.246, 8.609, 2.062], [1.265, 2.511, 7.253], [7.4, 7.546, 6.828], [6.461, 5.387, 8.348], [3.48, 3.311, 4.301], [0.127, 9.065, 2.668], [0.255, 0.279, 0.702], [1.029, 10.103, 8.88], [7.171, 1.283, 7.902], [5.572, 3.214, 7.158], [9.006, 6.0, 8.278], [9.821, 2.371, 5.756], [8.014, 9.351, 4.423], [1.383, 4.704, 9.001], [2.334, 5.355, 3.078], [2.582, 7.911, 4.299], [7.221, 2.165, 5.409], [5.049, 7.199, 4.137], [5.49, 3.467, 10.07], [2.351, 6.003, 0.378], [7.59, 5.887, 3.014], [7.727, 8.184, 9.181], [6.153, 0.139, 3.093], [5.342, 5.85, 1.529]], "Si": [[0.816, 2.646, 5.71], [0.323, 0.721, 9.76], [2.61, 4.67, 4.516], [9.147, 5.407, 3.41], [8.467, 3.199, 5.393], [2.648, 2.074, 3.584], [7.554, 9.929, 2.992], [4.541, 9.409, 0.024], [6.466, 2.905, 0.644], [5.037, 0.894, 2.219], [8.566, 7.538, 7.974], [3.802, 7.268, 5.17], [1.773, 3.15, 8.636], [7.591, 8.23, 0.39], [6.219, 1.798, 6.662], [6.906, 5.628, 1.519], [9.886, 9.872, 1.554], [0.859, 8.699, 8.019], [2.312, 6.071, 9.356], [7.955, 4.793, 7.994], [8.096, 1.877, 9.081]], "Ti": [[4.881, 4.129, 8.551]], "Y": [[0.433, 8.297, 4.561], [1.202, 4.373, 1.384], [5.604, 7.52, 8.398], [3.641, 6.962, 2.127], [3.537, 10.085, 7.053], [7.204, 7.428, 4.635]]}}, "run_times": ["a learned potential's quench at 7 K/ps in LAMMPS, 4 melts to a run, 4 runs (397 to 402 atoms): 3,854 to 4,316 s each on 4 vCPUs (AMD EPYC).", "a learned potential's quench of 6 small cells in LAMMPS (81 atoms): 173 s on 4 vCPUs (AMD EPYC).", "r²SCAN relaxation, 6 runs (81 atoms): 55 to 154 s each on 16 vCPUs (Intel Xeon).", "r²SCAN single point, 6 runs (81 atoms): 10 to 17 s each on 16 vCPUs (Intel Xeon).", "HSE06 single point, 6 runs (81 atoms): 26 to 38 s each on 16 vCPUs (Intel Xeon)."]}